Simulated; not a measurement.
{"property": "segregation of a dopant, solute or vacancy to a planar fault", "host": "NiAl", "host_structure": "B2", "fault": "antiphase boundary on (1 1 0), with a shift of 1/2[1 -1 1]", "guest": "Hf on a site of Al", "series": ["Guests on sites of Al at the antiphase boundary on (1 1 0), with a shift of 1/2[1 -1 1] in B2 NiAl"], "definition": "A segregation energy is that of the cell with the guest at a site, less that with it at the reference, 11.2 Å from the fault's middle. A negative one means that the fault binds the guest. As the clean fault relaxed, its two sides moved 0.8 Å sideways from the ideal structure's.", "method": "r²SCAN, with plane waves and PAW, in a fixed periodic cell of 144 sites, in which the faults lie 24 Å apart and the guest 8.1 Å from its images. The learned potential PET-MAD, which knows no charge, relaxed 15 starts, with the guest or its neighbours pushed off each site. r²SCAN relaxed every atom, from each ideal site, keeping each start's symmetry. The plane waves faded out smoothly about a cutoff of 480 eV, with Gaussian smearing of 0.2 eV, and energies are taken to zero width. It was relaxed on 3×3×1 k-points, and its energy is on 9×8×2. The DFT code's search for lower electronic states ran on each final structure, on the coarser mesh, and included magnetic ones. PBEsol and RPBE repeated the main sites as single points on r²SCAN's structures, at 360 and 360 eV. The structures were scaled by 0.999 for PBEsol and 1.018 for RPBE, which brings the pure host to that functional's own volume. There is no spin–orbit coupling, and no vibration or temperature. Neighbours are listed out to 3.03 Å, or to 1.22 times the nearest one's distance if that is more.", "known_errors": "These segregation energies haven't been checked against measurements. Wider or longer cells, or denser k-meshes, moved the energies of ten substitutional solutes in nonmagnetic elemental metals by 0.005 eV (5%) on average, and at most by 0.02. Larger cells weren't tried in compounds. A search with three times the starts and no symmetry changed one of 13 cases drawn at random, none of them an interstitial, by over 0.01 eV. That was Ni in TiN, by 0.06, which can leave its site in several directions. A metal's expansion is an estimate, corrected by the finer mesh's stress and a guessed stiffness, and can differ by 0.05 Å from its relaxed structure's.", "segregation_energy_on_the_site_nearest_the_fault's_middle_eV": {"r2SCAN": -0.193, "PBEsol": -0.169, "RPBE": -0.157}, "agreement": "The methods agree on the sign. They span 0.036, or 21% of their mean size.", "sites": [{"height_ang": -1.08, "segregation_energy_eV": {"r2SCAN": -0.193, "PBEsol": -0.169, "RPBE": -0.157}, "r2SCAN": {"without_the_guest": {"neighbours_ang": "2 Ni at 2.449, 2 Ni at 2.477, 2 Ni at 2.484, 1 Ni at 2.497, 2 Al at 2.736, 2 Al at 2.827, 2 Al at 2.864", "bader_charge_e": 1.84}, "neighbours_ang": "1 Ni at 2.518, 4 Ni at 2.548, 2 Ni at 2.571, 2 Al at 2.772, 2 Al at 2.902, 1 Al at 2.927, 1 Al at 2.944", "move_off_the_site_ang": 0.1, "bader_charge_e": 1.41, "segregation_on_the_coarser_mesh_eV": -0.159}}, {"height_ang": -3.05, "segregation_energy_eV": {"r2SCAN": -0.094, "PBEsol": -0.092, "RPBE": -0.085}, "r2SCAN": {"without_the_guest": {"neighbours_ang": "2 Ni at 2.468, 6 Ni at 2.481, 2 Al at 2.827, 3 Al at 2.863, 1 Al at 2.890", "bader_charge_e": 1.96}, "neighbours_ang": "2 Ni at 2.537, 4 Ni at 2.546, 2 Ni at 2.558, 1 Al at 2.877, 1 Al at 2.892, 2 Al at 2.908, 1 Al at 2.916, 1 Al at 2.936", "move_off_the_site_ang": 0.02, "bader_charge_e": 1.48, "segregation_on_the_coarser_mesh_eV": -0.078}}, {"height_ang": -5.09, "segregation_energy_eV": {"r2SCAN": 0.047}, "r2SCAN": {"without_the_guest": {"neighbours_ang": "4 Ni at 2.478, 4 Ni at 2.482, 3 Al at 2.859, 2 Al at 2.864, 1 Al at 2.890", "bader_charge_e": 1.93}, "neighbours_ang": "2 Ni at 2.540, 5 Ni at 2.549, 1 Ni at 2.553, 4 Al at 2.909, 1 Al at 2.918, 1 Al at 2.943", "move_off_the_site_ang": 0.01, "bader_charge_e": 1.49, "segregation_on_the_coarser_mesh_eV": 0.056}}, {"height_ang": -9.14, "segregation_energy_eV": {"r2SCAN": -0.017}, "r2SCAN": {"without_the_guest": {"neighbours_ang": "8 Ni at 2.479, 5 Al at 2.864, 1 Al at 2.869", "bader_charge_e": 1.94}, "neighbours_ang": "6 Ni at 2.546, 2 Ni at 2.551, 2 Al at 2.909, 3 Al at 2.916, 1 Al at 2.921", "move_off_the_site_ang": 0.0, "bader_charge_e": 1.49, "segregation_on_the_coarser_mesh_eV": -0.009}}, {"height_ang": -11.16, "role": "the reference", "stands_at_eV": 0.0, "r2SCAN": {"without_the_guest": {"neighbours_ang": "8 Ni at 2.481, 6 Al at 2.864", "bader_charge_e": 1.94}, "neighbours_ang": "4 Ni at 2.545, 4 Ni at 2.553, 2 Al at 2.909, 4 Al at 2.917", "move_off_the_site_ang": 0.0, "bader_charge_e": 1.49}}], "relaxation_volume_at_the_reference_from_the_cell's_pressure_r2SCAN_ang3": 9.4, "clean_fault_r2SCAN": {"energy_mJ_per_m2": 550, "expansion_along_the_normal_ang": 0.09, "volume_for_each_site_ang3": 11.79}, "perfect_crystal_r2SCAN": {"space_group": "Pm-3m (221)", "unstrained_cell_to_which_the_indices_refer": {"a_ang": 2.864, "b_ang": 2.864, "c_ang": 2.864, "alpha": 90.0, "beta": 90.0, "gamma": 90.0}, "bulk_modulus_at_fixed_shape_and_sites_GPa": 176}, "structures_r2SCAN": {"about": "The atoms are those nearest the guest, in Å from it, with z along the fault's normal.", "cell_ang": [[0.0, 8.1, 0.0], [-8.592, 0.0, 0.0], [-1.432, -2.842, 24.389]], "at_a_height_of_-1.08_ang": ["Hf 0.000 0.000 0.000", "Ni -0.002 1.277 2.170", "Ni 1.473 2.076 -0.079", "Ni -1.497 -2.062 -0.050", "Ni -1.475 2.077 -0.080", "Ni 1.497 -2.062 -0.052", "Ni -1.438 0.014 -2.131", "Ni 1.437 0.011 -2.131", "Al -1.502 -0.817 2.182", "Al 1.503 -0.817 2.182", "Al 2.899 -0.002 -0.109", "Al -2.901 -0.001 -0.110", "Al -0.001 -2.044 -2.095", "Al 0.000 2.059 -2.104", "Ni 0.000 -2.750 2.036", "Ni 2.824 1.250 2.039", "Ni -2.827 1.250 2.039", "Al -0.001 -4.029 -0.120", "Al 2.868 -2.012 -2.086", "Al -2.869 -2.011 -2.086", "Al 2.869 2.025 -2.098", "Al -2.872 2.025 -2.097", "Al -0.001 0.020 -4.129", "Al -1.422 3.293 2.104", "Al 1.422 3.293 2.104", "Ni 0.001 -0.778 4.116", "Al -1.451 1.240 4.110", "Al 1.451 1.241 4.109", "Ni 2.900 -2.828 2.084", "Ni -2.899 -2.828 2.085"], "at_the_reference": ["Hf 0.000 0.000 0.000", "Ni -1.469 -2.078 0.004", "Ni 1.470 2.077 0.001", "Ni -1.471 2.078 0.004", "Ni 1.469 -2.079 0.003", "Ni 1.466 -0.005 2.089", "Ni -1.466 -0.004 2.090", "Ni 1.465 -0.001 -2.091", "Ni -1.464 0.000 -2.091", "Al 2.909 -0.001 0.000", "Al -2.909 -0.001 -0.001", "Al 0.001 2.055 2.068", "Al 0.000 2.057 -2.068", "Al 0.000 -2.058 -2.067", "Al 0.000 -2.059 2.067", "Al 0.000 4.049 0.001", "Al 2.869 2.016 2.036", "Al -2.869 2.016 2.036", "Al 2.869 2.018 -2.036", "Al 2.869 -2.019 -2.035", "Al -2.869 2.018 -2.035", "Al -2.869 -2.019 -2.035", "Al 2.869 -2.022 2.036", "Al -2.869 -2.022 2.037", "Al 0.000 0.000 -4.069", "Al -0.001 0.004 4.072"]}, "run_times": ["r²SCAN relaxation of the perfect crystal, in the DFT code (2 atoms): 16 s on 8 vCPUs (AMD EPYC).", "a search of a boundary's structures on the learned potential PET-MAD (24 atoms): 40 s on 16 vCPUs (AMD EPYC).", "r²SCAN relaxation of a fault, with single points of it and of the perfect crystal, in the DFT code (24 atoms): 543 s on 16 vCPUs (AMD EPYC).", "a search of a guest's sites and forms on the learned potential PET-MAD (144 atoms): 44 s on 16 vCPUs (AMD EPYC).", "r²SCAN runs of the wide cell without a guest, in the DFT code, 2 runs (144 atoms): 378 to 497 s each on 16 vCPUs (AMD EPYC, Intel Xeon).", "r²SCAN relaxation and single point of a guest at one site, in the DFT code, 5 runs (144 atoms): 748 to 1,295 s each on 32 vCPUs (AMD EPYC, Intel Xeon).", "PBEsol search for the perfect crystal's volume, in the DFT code (2 atoms): 5 s on 8 vCPUs (AMD EPYC).", "PBEsol single points on r²SCAN's structures, in the DFT code, 3 runs (144 atoms): 606 to 671 s each on 16 vCPUs (AMD EPYC).", "RPBE search for the perfect crystal's volume, in the DFT code (2 atoms): 7 s on 8 vCPUs (AMD EPYC).", "RPBE single points on r²SCAN's structures, in the DFT code, 3 runs (144 atoms): 706 to 863 s each on 16 vCPUs (AMD EPYC, Intel Xeon)."]}